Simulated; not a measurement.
{"subject": "Diffusion of the Al vacancy along the coincidence interface of Al-terminated θ-CuAl2(001) with TiN(001)", "series": ["Vacancies, alone or with a guest, diffusing along the coincidence interface of Al-terminated θ-CuAl2(001) with TiN(001), in which the moving element changes", "Diffusion of the Al vacancy along interfaces of CuAl2 (θ phase), in which the liner or cap changes"], "method": "Plane-wave PAW r²SCAN, at a cutoff of 510 eV, with no spin–orbit coupling, zero-point energy, tunnelling or entropy. The periodic cell has 136 sites and one defect, 8.5 Å from its images. Its size is fixed, as are the atoms at its second interface, 15.1 Å away through the CuAl2 and 8.5 Å on the other side. The perfect crystal's cell has 96 sites, and meshes that are about as dense. A learned potential proposed the defect's forms and the hops between them, some of several atoms at once, from 4.5 Å into the CuAl2, where heights are negative, to 1.0 Å beyond the interface. An optimiser of ours then relaxed on r²SCAN's forces the forms that might be lowest, and the forms and saddles of the lowest routes, aiming at 0.03 eV/Å, on 5 k-points and with a Gaussian smearing of 0.25 eV. Those runs had no spin. Each relaxed hop was traced from end to end, in steps that move no atom by more than about 1 Å, so a short one may have no points but its ends and its top. No frequencies were calculated. Each energy is a single point on 35 k-points, with a search for lower electronic states, extrapolated from a smearing of 0.15 eV. There the program solves a few k-points and interpolates to the rest, and the search's trials take a coarser mesh. The other methods are such single points on r²SCAN's deciding structures, on 35 k-points, scaled to their own volume of CuAl2: PBEsol (480 eV, lengths × 1.0011) and RPBE (480 eV, lengths × 1.0199). Lengths, charges and moments are r²SCAN's. A route is a chain of hops that carries the defect on without end, at least partly along the named direction, and its migration barrier is its highest point over that defect's lowest form. Either element could hop into the vacancy, making antisites near it (up to three in the search's starts), so the defect is any such group that lacks one Al atom, and it travels whole. Routes that need a second vacancy are left out. The clean interface has the crystal's composition, and a strongly bound defect may mean that a real one doesn't. Each migration barrier counts from the lowest state in its own cell, so where the interface binds the mover it can have a higher one than the crystal and still carry more.", "known_errors": "In random cases without a gap, a second search, twice as hard and on another potential, changed the easiest direction's value by 0.03 eV on average (2% of the mean value), and by over 0.1 eV in 4 of 32, and the other direction's by 0.02 eV on average (1% of the mean value), and by over 0.1 eV in 3 of 32. In tests, mostly of metals' grain boundaries, a new search in a cell of about twice the area changed the easiest direction's value by 0.15 eV on average (8% of the mean value), and by over 0.1 eV in 7 of 12, and the other direction's by 0.13 eV on average (6% of the mean value), and by over 0.1 eV in 3 of 11. One ordered boundary or interface at 0 K isn't a real one, which is more disordered and has many routes. ", "lab_check": "This sort missed its lab check, of activation energies along wires' interfaces. Differences between liners or caps were off by 0.39 eV, or 128% of their measured size. Real liners and caps are often amorphous, and ours are crystals.", "clean_interface": {"method": "r²SCAN", "surface_cells_of_wire_and_partner": [1, 4], "angle_between_their_shortest_lattice_vectors_deg": 0.0, "wire_strain_percent": 0, "partner_principal_strains_percent": [0.3, 0.3], "wire_thickness_A": 15.1, "partner_thickness_A": 8.5, "wire_atoms_in_a_full_layer": 12, "wire_atoms_added_at_the_interface": 0, "wires_outer_layers": [{"atoms": 8, "spacing_from_the_partners_first_layer_A": 2.02}, {"atoms": 4, "spacing_from_the_partners_first_layer_A": 3.23}], "pairs_across_the_interface": {"Al-N": {"shortest_A": 1.96, "within_2.3_A": {"pairs_per_nm2": 11.1, "mean_A": 1.96}}, "Al-Ti": {"shortest_A": 2.92, "within_3.37_A": {"pairs_per_nm2": 44.4, "mean_A": 2.97}}, "Cu-N": {"shortest_A": 3.82}, "Cu-Ti": {"shortest_A": 3.28, "within_3.5_A": {"pairs_per_nm2": 5.6, "mean_A": 3.28}}}, "work_of_separation_J_m2": 1.68, "work_of_adhesion_against_a_perfect_face_J_m2": 1.68, "work_of_parting_one_layer_within_the_wire_J_m2": 2.53, "found_by": "learned potentials' searches over translations and the number of the wire's formula units, with the lowest forms relaxed in r²SCAN. The orientation and termination were chosen, and the interface was kept sharp."}, "in_the_perfect_crystal": [{"defect": "the Al vacancy", "searched": {"PET-MAD": {"starts": 163, "forms": 129, "paths": 31}, "r²SCAN": {"forms": 8, "paths": 2}}, "forms": [{"form": "A", "emptiest_Al_site_before_it_was_emptied": {"neighbours_A": {"Cu": [2.56, 2.56, 2.56, 2.56], "Al": [2.7, 2.85, 2.85, 3.07, 3.07, 3.07, 3.07, 3.19, 3.19, 3.19, 3.19]}, "next_atom_beyond_those_A": 4.24, "Voronoi_volume_A3": 15.6}, "nearest_atom_to_that_site_now_A": 2.59, "over_the_lowest_form_eV": {"r²SCAN": 0.0}}, {"form": "B", "antisites": ["Cu on Al, 2.6 Å from the empty site"], "element_of_the_empty_site": "Cu", "emptiest_Cu_site_before_it_was_emptied": {"neighbours_A": {"Cu": [2.4, 2.4], "Al": [2.56, 2.56, 2.56, 2.56, 2.56, 2.56, 2.56, 2.56]}, "next_atom_beyond_those_A": 4.24, "Voronoi_volume_A3": 12.1}, "nearest_atom_to_that_site_now_A": 2.32, "over_the_lowest_form_eV": {"r²SCAN": 0.28}}, {"form": "C", "antisites": ["Cu on Al, 4.2 Å from the empty site"], "element_of_the_empty_site": "Cu", "emptiest_Cu_site_before_it_was_emptied": {"neighbours_A": {"Cu": [2.4, 2.4], "Al": [2.56, 2.56, 2.56, 2.56, 2.56, 2.56, 2.56, 2.56]}, "next_atom_beyond_those_A": 4.24, "Voronoi_volume_A3": 12.1}, "nearest_atom_to_that_site_now_A": 2.32, "over_the_lowest_form_eV": {"r²SCAN": 0.32}}, {"form": "D", "antisites": ["Cu on Al, 4.2 Å from the empty site"], "element_of_the_empty_site": "Cu", "emptiest_Cu_site_before_it_was_emptied": {"neighbours_A": {"Cu": [2.4, 2.4], "Al": [2.56, 2.56, 2.56, 2.56, 2.56, 2.56, 2.56, 2.56]}, "next_atom_beyond_those_A": 4.24, "Voronoi_volume_A3": 12.1}, "nearest_atom_to_that_site_now_A": 2.34, "over_the_lowest_form_eV": {"r²SCAN": 0.35}}, {"form": "E", "antisites": ["Al on Cu, 2.6 Å from the empty site", "Cu on Al, 3.2 Å from the empty site"], "element_of_the_empty_site": "Al", "emptiest_Al_site_before_it_was_emptied": {"neighbours_A": {"Cu": [2.56, 2.56, 2.56, 2.56], "Al": [2.7, 2.85, 2.85, 3.07, 3.07, 3.07, 3.07, 3.19, 3.19, 3.19, 3.19]}, "next_atom_beyond_those_A": 4.24, "Voronoi_volume_A3": 15.6}, "nearest_atom_to_that_site_now_A": 2.21, "over_the_lowest_form_eV": {"r²SCAN": 0.8}}, {"form": "F", "antisites": ["Al on Cu, 2.6 Å from the empty site", "Cu on Al, 3.2 Å from the empty site"], "element_of_the_empty_site": "Al", "emptiest_Al_site_before_it_was_emptied": {"neighbours_A": {"Cu": [2.56, 2.56, 2.56, 2.56], "Al": [2.7, 2.85, 2.85, 3.07, 3.07, 3.07, 3.07, 3.19, 3.19, 3.19, 3.19]}, "next_atom_beyond_those_A": 4.24, "Voronoi_volume_A3": 15.6}, "nearest_atom_to_that_site_now_A": 2.32, "over_the_lowest_form_eV": {"r²SCAN": 0.86}}, {"form": "G", "antisites": ["Al on Cu, 2.4 Å from the empty site", "Cu on Al, 2.6 Å from the empty site", "Cu on Al, 2.6 Å from the empty site"], "element_of_the_empty_site": "Cu", "emptiest_Cu_site_before_it_was_emptied": {"neighbours_A": {"Cu": [2.4, 2.4], "Al": [2.56, 2.56, 2.56, 2.56, 2.56, 2.56, 2.56, 2.56]}, "next_atom_beyond_those_A": 4.24, "Voronoi_volume_A3": 12.1}, "nearest_atom_to_that_site_now_A": 1.82, "over_the_lowest_form_eV": {"r²SCAN": 0.96}}], "main_hops": [{"hop": 1, "between_forms": ["A", "A"], "atoms_that_move_A": [["Al", 2.63]], "Al_at_the_top": {"neighbours_A": {"Al": [2.8, 2.8, 2.8, 2.8, 2.93, 2.93], "Cu": [3.2, 3.2, 3.2, 3.21, 3.21, 3.21, 3.21, 3.21]}, "next_atom_beyond_those_A": 3.71, "Voronoi_volume_A3": 19.8, "Bader_charge_e": 0.47}, "top_over_its_two_ends_eV": {"r²SCAN": [0.51, 0.51]}, "top_over_the_lowest_form_eV": {"r²SCAN": 0.51}}, {"hop": 2, "between_forms": ["A", "A"], "atoms_that_move_A": [["Al", 2.64]], "Al_at_the_top": {"neighbours_A": {"Cu": [2.33, 2.33]}, "next_atom_beyond_those_A": 2.78, "Voronoi_volume_A3": 19.0, "Bader_charge_e": 1.23}, "top_over_its_two_ends_eV": {"r²SCAN": [0.56, 0.56]}, "top_over_the_lowest_form_eV": {"r²SCAN": 0.56}}], "lowest_route_in_any_direction": {"hops_in_a_repeat": 2, "repeat_A": 4.87, "highest_hop": 2, "migration_barrier_eV": {"r²SCAN": 0.56, "PBEsol": 0.52, "RPBE": 0.51}}}], "at_the_interface": [{"defect": "the Al vacancy", "searched": {"PET-MAD": {"starts": 73, "forms": 50, "paths": 42}, "r²SCAN": {"forms": 8, "paths": 1, "further_tops_looked_at": 3}}, "forms": [{"form": "A", "emptiest_Al_site_before_it_was_emptied": {"height_A": -1.01, "neighbours_A": {"N": [1.96]}, "next_atom_beyond_those_A": 2.44, "Voronoi_volume_A3": 15.6}, "nearest_atom_to_that_site_now_A": 1.99, "over_the_lowest_form_eV": {"r²SCAN": 0.0}}, {"form": "B", "emptiest_Al_site_before_it_was_emptied": {"height_A": -3.63, "neighbours_A": {"Cu": [2.51, 2.51, 2.67, 2.67], "Al": [2.67, 2.76, 2.8, 3.01, 3.01, 3.2, 3.2, 3.2, 3.2]}, "next_atom_beyond_those_A": 3.59, "Voronoi_volume_A3": 16.2}, "nearest_atom_to_that_site_now_A": 2.5, "over_the_lowest_form_eV": {"r²SCAN": 0.16}}, {"form": "C", "antisites": ["Cu on Al, 2.4 Å from the empty site"], "element_of_the_empty_site": "Cu", "emptiest_Cu_site_before_it_was_emptied": {"height_A": -2.22, "neighbours_A": {"Al": [2.44, 2.44, 2.44, 2.44, 2.67, 2.67, 2.67, 2.67], "Cu": [2.51]}, "next_atom_beyond_those_A": 3.28, "Voronoi_volume_A3": 13.1}, "nearest_atom_to_that_site_now_A": 2.27, "over_the_lowest_form_eV": {"r²SCAN": 0.5}}, {"form": "D", "emptiest_Al_site_before_it_was_emptied": {"height_A": -1.01, "neighbours_A": {"N": [1.96]}, "next_atom_beyond_those_A": 2.44, "Voronoi_volume_A3": 15.6}, "nearest_atom_to_that_site_now_A": 2.01, "host_atoms_well_off_their_sites": 1, "over_the_lowest_form_eV": {"r²SCAN": 0.54}}, {"form": "E", "antisites": ["Cu on Al, 4.3 Å from the empty site"], "element_of_the_empty_site": "Cu", "emptiest_Cu_site_before_it_was_emptied": {"height_A": -2.22, "neighbours_A": {"Al": [2.44, 2.44, 2.44, 2.44, 2.67, 2.67, 2.67, 2.67], "Cu": [2.51]}, "next_atom_beyond_those_A": 3.28, "Voronoi_volume_A3": 13.1}, "nearest_atom_to_that_site_now_A": 2.28, "over_the_lowest_form_eV": {"r²SCAN": 0.66}}, {"form": "F", "antisites": ["Cu on Al, 2.7 Å from the empty site"], "element_of_the_empty_site": "Cu", "emptiest_Cu_site_before_it_was_emptied": {"height_A": -2.22, "neighbours_A": {"Al": [2.44, 2.44, 2.44, 2.44, 2.67, 2.67, 2.67, 2.67], "Cu": [2.51]}, "next_atom_beyond_those_A": 3.28, "Voronoi_volume_A3": 13.1}, "nearest_atom_to_that_site_now_A": 2.27, "over_the_lowest_form_eV": {"r²SCAN": 0.72}}], "main_hops": [{"hop": 1, "between_forms": ["A", "A"], "atoms_that_move_A": [["Al", 3.23]], "Al_at_the_top": {"height_A": -1.37, "neighbours_A": {"Cu": [2.4, 2.7], "Al": [2.51, 2.75, 2.86], "N": [2.59], "Ti": [2.66]}, "next_atom_beyond_those_A": 3.12, "Voronoi_volume_A3": 17.3}, "top_over_its_two_ends_eV": {"r²SCAN": [0.54, 0.54]}, "top_over_the_lowest_form_eV": {"r²SCAN": 0.54}}], "lowest_route_along_[010]": {"hops_in_a_repeat": 2, "repeat_A": {"[010]": 6.0, "[-100]": 0.0}, "highest_hop": 1, "migration_barrier_eV": {"r²SCAN": 0.54, "PBEsol": 0.54, "RPBE": 0.46}}, "lowest_route_along_[-100]": {"hops_in_a_repeat": 2, "repeat_A": {"[010]": 0.0, "[-100]": 6.0}, "highest_hop": 1, "migration_barrier_eV": {"r²SCAN": 0.54, "PBEsol": 0.54, "RPBE": 0.46}}}], "result": {"in the perfect crystal": {"migration_barrier_eV": {"r²SCAN": 0.56, "PBEsol": 0.52, "RPBE": 0.51}}, "along [010]": {"migration_barrier_eV": {"r²SCAN": 0.54, "PBEsol": 0.54, "RPBE": 0.46}}, "along [-100]": {"migration_barrier_eV": {"r²SCAN": 0.54, "PBEsol": 0.54, "RPBE": 0.46}}, "segregation_energy_eV_negative_if_bound": {"r²SCAN": -0.39, "PBEsol": -0.29, "RPBE": -0.41}, "easiest_top_over_the_lowest_state_in_the_perfect_crystal_eV": {"r²SCAN": 0.15, "PBEsol": 0.25, "RPBE": 0.05}, "easiest_direction_less_the_perfect_crystal_eV": {"r²SCAN": -0.02, "PBEsol": 0.01, "RPBE": -0.05}, "agreement": "In r²SCAN, PBEsol and RPBE the difference is within 0.05 eV of zero.", "with_the_segregation_energy_counted": {"about": "That difference plus the segregation energy is the change in the activation energy of the flux that this defect carries, while it's dilute and in equilibrium with the perfect crystal. A strongly bound one soon fills its sites, and then gains less. Another defect may carry more.", "easiest_direction_less_the_perfect_crystal_eV": {"r²SCAN": -0.41, "PBEsol": -0.28, "RPBE": -0.47}, "agreement": "The methods agree on the sign. In r²SCAN, PBEsol and RPBE that flux has a lower activation energy along the interface. They span 0.19 eV, or 40% of the largest."}, "log10_rates": {"about": "The common logarithm of (kT/h) exp(−E/kT), per second, with that migration barrier as E. The prefactor is assumed, and entropies and correlation are left out, so it may be off by a few powers of ten. It's for a defect that is already there.", "at_100_C": {"easiest direction": {"r²SCAN": 5.6, "PBEsol": 5.6, "RPBE": 6.7, "spread": 1.1}, "perfect crystal": {"r²SCAN": 5.3, "PBEsol": 5.9, "RPBE": 6.0, "spread": 0.7}}, "at_400_C": {"easiest direction": {"r²SCAN": 9.1, "PBEsol": 9.1, "RPBE": 9.7, "spread": 0.6}, "perfect crystal": {"r²SCAN": 9.0, "PBEsol": 9.3, "RPBE": 9.3, "spread": 0.3}}}}, "structures": {"of": "the Al vacancy, at the interface, relaxed in r²SCAN", "cell_A": [[6.0007, 6.0007, 0.0], [-6.0007, 6.0007, 0.0], [0.0, 0.0, 23.5933]], "interface_at_z_A": 11.8, "symbols": "Cu Cu Ti N Ti N Ti N Ti N Cu Cu Ti N Ti N Ti N Ti N Al Al Al Al Al Al Al Al Cu Cu Cu Cu Cu Cu Cu Cu Cu Cu Ti N Ti N Ti N Ti N Ti N Ti N Ti N Ti N Ti N Ti N Ti N Ti N Cu Cu Cu Cu Cu Cu Cu Cu Cu Cu Ti N Ti N Ti N Ti N Ti N Ti N Ti N Ti N Ti N Ti N Ti N Ti N Al Al Al Al Al Al Al Al Al Al Al Al Al Al Al Al Al Al Al Al Al Al Al Al Al Al Al Al Al Al Al Al Al Al Al Al Al Al Al", "lowest_form_A": [[0.0, 0.0, 21.01], [3.0, 3.0, 21.01], [4.49, 1.49, 19.11], [3.0, 0.0, 19.08], [4.51, 4.49, 19.11], [3.0, 3.0, 19.1], [1.51, 4.51, 19.11], [0.0, 3.0, 19.08], [1.49, 1.51, 19.11], [0.0, 0.0, 19.1], [0.0, 6.0, 21.01], [3.0, 9.0, 21.01], [4.49, 7.49, 19.11], [3.0, 6.0, 19.08], [4.51, 10.49, 19.11], [3.0, 9.0, 19.1], [1.51, 10.51, 19.11], [0.0, 9.0, 19.08], [1.49, 7.51, 19.11], [0.0, 6.0, 19.1], [1.0, 2.01, 22.21], [5.01, 4.0, 22.21], [4.0, 1.0, 22.21], [2.01, 5.01, 22.21], [1.0, 8.01, 22.21], [5.01, 10.0, 22.21], [4.0, 7.0, 22.21], [2.01, 11.01, 22.21], [3.0, 3.0, 23.43], [0.0, -0.0, 23.43], [0.01, -0.01, 2.25], [3.01, 2.99, 2.25], [3.01, 2.98, 4.66], [0.0, -0.02, 4.66], [0.0, -0.02, 7.09], [3.01, 2.98, 7.09], [2.97, 2.97, 9.57], [0.02, 0.02, 9.57], [2.98, 0.01, 12.86], [1.5, 4.5, 12.65], [3.04, 3.08, 12.82], [1.5, 1.49, 12.75], [0.0, 2.98, 12.86], [4.49, 1.51, 12.75], [-0.09, -0.04, 12.82], [4.48, 4.51, 12.77], [1.47, 4.49, 14.85], [-0.0, 3.0, 14.91], [1.51, 1.49, 14.87], [-0.0, 0.0, 14.88], [4.49, 1.49, 14.86], [3.0, 0.0, 14.9], [4.51, 4.49, 14.93], [2.99, 3.0, 14.88], [0.0, 3.0, 17.0], [4.5, 1.5, 17.04], [-0.01, 0.0, 17.01], [4.5, 4.5, 17.05], [3.0, 0.0, 17.0], [1.5, 4.5, 17.03], [3.0, 3.01, 17.01], [1.5, 1.5, 17.03], [3.0, 9.0, 23.43], [0.0, 6.0, 23.43], [0.01, 5.99, 2.25], [3.01, 8.99, 2.25], [3.01, 8.98, 4.67], [0.01, 5.98, 4.67], [0.02, 5.98, 7.1], [3.01, 8.97, 7.1], [2.98, 8.99, 9.59], [-0.0, 6.01, 9.6], [3.04, 5.96, 12.87], [1.48, 10.51, 12.76], [3.0, 8.96, 12.83], [1.5, 7.49, 12.72], [-0.07, 9.06, 12.85], [4.49, 7.5, 12.65], [0.03, 6.0, 12.82], [4.48, 10.51, 12.74], [1.5, 10.51, 14.86], [-0.0, 9.0, 14.89], [1.48, 7.52, 14.86], [-0.01, 6.0, 14.88], [4.51, 7.52, 14.85], [2.99, 6.0, 14.85], [4.48, 10.52, 14.86], [3.0, 9.0, 14.88], [-0.0, 9.0, 17.0], [4.5, 7.5, 17.03], [0.01, 6.0, 17.0], [4.5, 10.5, 17.03], [3.0, 6.0, 16.99], [1.5, 10.5, 17.04], [3.0, 8.99, 17.0], [1.5, 7.5, 17.03], [3.96, 5.04, 1.03], [2.04, 0.96, 1.03], [0.96, 3.95, 1.03], [5.05, 2.03, 1.03], [0.97, 2.02, 3.44], [5.04, 3.96, 3.44], [3.97, 0.95, 3.44], [2.04, 5.02, 3.44], [3.98, 5.01, 5.88], [2.05, 0.94, 5.85], [0.97, 3.94, 5.86], [5.05, 2.03, 5.86], [0.95, 2.04, 8.19], [4.99, 3.99, 8.38], [3.95, 0.93, 8.18], [2.08, 5.03, 8.25], [1.61, 1.38, 10.8], [1.18, 4.18, 10.69], [4.53, 1.59, 10.79], [3.96, 11.04, 1.04], [2.04, 6.96, 1.03], [0.96, 9.95, 1.03], [5.04, 8.04, 1.03], [0.97, 8.02, 3.45], [5.04, 9.96, 3.44], [3.97, 6.95, 3.44], [2.04, 11.02, 3.45], [3.97, 11.02, 5.87], [2.08, 6.92, 5.86], [0.95, 9.94, 5.86], [5.05, 8.02, 5.86], [0.92, 8.07, 8.13], [5.06, 9.93, 8.21], [3.96, 6.91, 8.25], [2.06, 11.04, 8.18], [4.33, 10.66, 10.78], [1.3, 7.69, 10.79], [1.4, 10.46, 10.79], [4.8, 7.81, 10.69]], "top_of_the_easiest_route_A": [[0.0, 0.0, 21.01], [3.0, 3.0, 21.01], [4.49, 1.49, 19.11], [3.0, 0.0, 19.08], [4.51, 4.49, 19.11], [3.0, 3.0, 19.1], [1.51, 4.51, 19.11], [0.0, 3.0, 19.08], [1.49, 1.51, 19.11], [0.0, 0.0, 19.1], [0.0, 6.0, 21.01], [3.0, 9.0, 21.01], [4.49, 7.49, 19.11], [3.0, 6.0, 19.08], [4.51, 10.49, 19.11], [3.0, 9.0, 19.1], [1.51, 10.51, 19.11], [0.0, 9.0, 19.08], [1.49, 7.51, 19.11], [0.0, 6.0, 19.1], [1.0, 2.01, 22.21], [5.01, 4.0, 22.21], [4.0, 1.0, 22.21], [2.01, 5.01, 22.21], [1.0, 8.01, 22.21], [5.01, 10.0, 22.21], [4.0, 7.0, 22.21], [2.01, 11.01, 22.21], [3.01, 3.01, 23.43], [0.01, 0.0, 23.42], [0.02, 0.01, 2.23], [3.03, 3.01, 2.25], [3.05, 3.02, 4.67], [0.04, 0.01, 4.63], [0.08, 0.01, 7.04], [3.05, 3.02, 7.1], [2.99, 3.03, 9.58], [0.08, 0.03, 9.53], [2.96, -0.0, 12.85], [1.48, 4.5, 12.7], [3.02, 3.06, 12.82], [1.48, 1.5, 12.67], [-0.04, 2.94, 12.86], [4.49, 1.51, 12.75], [-0.12, 0.0, 12.78], [4.49, 4.49, 12.82], [1.49, 4.51, 14.86], [-0.01, 2.99, 14.84], [1.51, 1.48, 14.85], [-0.01, -0.0, 14.87], [4.5, 1.5, 14.86], [2.99, -0.0, 14.9], [4.5, 4.49, 14.93], [2.99, 3.0, 14.88], [0.0, 3.0, 16.98], [4.5, 1.5, 17.03], [-0.0, 0.01, 17.02], [4.5, 4.5, 17.06], [2.99, -0.0, 17.0], [1.5, 4.5, 17.03], [2.98, 3.0, 17.01], [1.5, 1.5, 17.02], [3.01, 9.01, 23.42], [0.01, 6.0, 23.43], [0.02, 6.01, 2.25], [3.02, 9.01, 2.23], [3.04, 9.02, 4.64], [0.04, 6.02, 4.66], [0.06, 6.0, 7.1], [3.03, 9.04, 7.05], [3.04, 8.9, 9.59], [0.0, 6.0, 9.6], [3.04, 5.98, 12.9], [1.48, 10.5, 12.74], [3.06, 8.94, 12.81], [1.48, 7.5, 12.79], [-0.06, 9.07, 12.86], [4.49, 7.5, 12.74], [-0.01, 5.97, 12.82], [4.49, 10.49, 12.65], [1.49, 10.5, 14.86], [-0.01, 9.0, 14.9], [1.47, 7.51, 14.88], [-0.01, 6.0, 14.88], [4.48, 7.49, 14.89], [2.99, 6.0, 14.93], [4.47, 10.51, 14.84], [2.99, 9.0, 14.88], [0.0, 9.0, 17.0], [4.5, 7.5, 17.04], [-0.0, 5.99, 17.0], [4.5, 10.5, 17.02], [3.0, 6.0, 17.01], [1.5, 10.5, 17.03], [3.01, 9.0, 17.01], [1.49, 7.5, 17.04], [3.97, 5.05, 1.03], [2.06, 0.97, 1.02], [0.98, 3.97, 1.04], [5.06, 2.05, 1.03], [1.0, 2.05, 3.42], [5.07, 3.98, 3.42], [4.0, 0.98, 3.45], [2.07, 5.05, 3.44], [4.03, 5.04, 5.86], [2.1, 0.98, 5.84], [1.01, 3.99, 5.87], [5.08, 2.05, 5.88], [0.98, 2.07, 8.2], [5.05, 4.02, 8.36], [3.98, 0.95, 8.21], [2.15, 5.11, 8.17], [1.77, 1.26, 10.72], [1.7, 4.68, 10.78], [4.61, 1.67, 10.78], [3.97, 11.05, 1.02], [2.06, 6.97, 1.02], [0.97, 9.96, 1.03], [5.06, 8.05, 1.02], [1.0, 8.04, 3.43], [5.07, 9.98, 3.42], [3.99, 6.97, 3.42], [2.07, 11.05, 3.42], [4.01, 11.06, 5.86], [2.09, 6.97, 5.84], [0.99, 9.96, 5.84], [5.13, 8.1, 5.76], [0.95, 8.1, 8.16], [5.07, 9.95, 8.24], [4.08, 7.05, 7.99], [2.1, 11.05, 8.19], [4.18, 10.79, 10.69], [1.4, 7.58, 10.84], [1.35, 10.36, 10.76], [3.89, 6.48, 10.43]]}, "run_times": ["search for forms and paths on the learned potential PET-MAD (135 atoms): 779 s on 16 vCPUs (AMD EPYC).", "r²SCAN relaxations of forms, paths and saddles in the DFT code, 13 runs (95 to 135 atoms): 149 to 1,784 s each on 8 vCPUs (AMD EPYC, Intel Xeon).", "search for forms and paths on the learned potential PET-MAD, 5 runs (95 to 135 atoms): 2 to 1,083 s each on 8 vCPUs (AMD EPYC, Intel Xeon).", "r²SCAN single point, with a search for lower electronic states, in the DFT code, 8 runs (135 to 136 atoms): 33 to 39 s each on one H200.", "PBEsol stresses of the perfect crystal, for its lattice, in the DFT code (6 atoms): 51 s on 16 vCPUs (AMD EPYC).", "PBEsol single point, with a search for lower electronic states, in the DFT code, 3 runs (135 to 136 atoms): 20 s each on one H200.", "RPBE stresses of the perfect crystal, for its lattice, in the DFT code (6 atoms): 49 s on 16 vCPUs (AMD EPYC).", "RPBE single point, with a search for lower electronic states, in the DFT code, 3 runs (135 to 136 atoms): 19 to 23 s each on one H200.", "r²SCAN single point, with a search for lower electronic states, in the DFT code, 10 runs (95 to 96 atoms): 290 to 686 s each on 8 vCPUs (AMD EPYC, Intel Xeon).", "PBEsol single point, with a search for lower electronic states, in the DFT code, 4 runs (95 to 96 atoms): 178 to 230 s each on 8 vCPUs (AMD EPYC, Intel Xeon).", "RPBE single point, with a search for lower electronic states, in the DFT code, 4 runs (95 to 96 atoms): 197 to 266 s each on 8 vCPUs (AMD EPYC, Intel Xeon)."]}